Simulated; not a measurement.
{"reaction": "Mo((CH3)3CN)2(N(CH3)2)2 + Si2H6 → MoH((CH3)3CN)2(N(CH3)2) + CH3N(CH3)SiH2SiH3", "what": "Exchange of ligands in the gas: N(CH3)2 on Mo changes places with H on the Si of Si2H6.", "abbreviations": {"(CH3)3CN": "tert-butylimido, bound by N"}, "about": "One reaction of two uncharged molecules in the gas. The first is a precursor for atomic layer or chemical vapour deposition, a fragment of one or the product of its earlier exchanges, and the other a co-reactant, etchant, by-product or radical that it may meet. Such reactions run where doses overlap, and are only analogues of those on a surface. The reaction was listed by rule, so the same pair may react faster in another way, and its molecules may never have been made. Each is taken as a monomer, though some, such as BH3 and many of Al's, dimerise. Formulas show which atoms are joined, and no multiple bonds.", "method": {"program": "PySCF 2.15.1, in Gaussian basis sets with density fitting. Elements beyond Kr have scalar-relativistic core potentials, and lighter ones no relativity.", "search": "The learned potential OrbMol-v2 searched each molecule's shapes, conformers and spins. It sought the path from random guesses with the bonds half made, and by drawing the free molecules together, and followed each saddle down on both sides. Isomers of one complex are taken to interconvert freely.", "structures": "The lowest few forms of each molecule and the lowest path's saddles were relaxed in ωB97X-D3(BJ), in def2-TZVP with def2-SVP on C and H. So were that path's intermediates, and the reactants' complex and the deepest one where the potential binds them by over 34 kJ/mol, in one whole spin. That functional also gave the harmonic vibrations (by finite differences), the dipoles, the Mayer bond orders and the Hirshfeld charges, whose free atoms are spherical, spin-restricted Hartree–Fock ones.", "energies": "Single points on those structures in def2-TZVPD, with no counterpoise correction. ωB97M-V is the main method, and each molecule has the spin that is lowest in it. Open shells are unrestricted, and so is a singlet saddle, pair's complex or molecule with a partly filled d shell, where ωB97X-D3(BJ) finds that lower. Those states were tested for stability only in that functional, from which the others start. The d⁰ molecules of Cr, Ru and Os were tested too, unless a doubt says otherwise, but are taken as open shells only where all four functionals prefer that by 8 kJ/mol or more, since exact exchange favours it. Other singlet molecules are restricted and untested. r²SCAN has no exact exchange, and usually puts barriers too low. Spin–orbit coupling is left out, but for the levels of free O, OH and halogen atoms, which are from separate first-order PBE0 runs in our DFT code.", "thermal_terms": "Ideal gases at 1 bar, of rigid rotors with unscaled harmonic vibrations, each in one conformer. The entropy of modes under about 100 cm⁻¹ is damped by Grimme's formula. All the methods share these terms.", "rates": "Transition-state theory from the free reactants over each saddle, with Eckart's tunnelling. That is in series with their meeting, as hard spheres 5 Å across, and with the products' parting, by detailed balance with such a meeting (or for a single product, with its falling apart at kT/h). They're forward rates, in the limit of high pressure, with any complex in a steady state. An error of 10 kJ/mol changes one eightfold at 300 °C. The shared entropies' error can be tenfold too, and isn't in the spread."}, "known_errors": ["Against measurements on small molecules, ωB97M-V missed three of our five marks. Its reaction enthalpies are off by 7 kJ/mol on average (8%) in 27 cases with no transition metal, which passed, and by 20 (24%) in 14 with one, which missed. Its 16 rates of abstraction are off threefold on average, which passed. Its 12 other rates are off twentyfold, and their changes between like cases by 106%, which missed. The worst are its only two of transition metals: Ti(NMe2)4 with NH3 is ten million times too slow, for no known reason, and Fe(CO)4 with H2, which changes spin, 20,000 times too fast. Its 20 activation energies are off by 7 kJ/mol (42%), which missed. In that order CCSD(T), which lacks that Ti case, is off by 6%, 16%, elevenfold, eightfold and 21%. Four more cases have no calculated rate. Nearly all the rates are of silanes and germanes, and none is of Mo, W, Ru, Rh or Ir, nor of an exchange between centres, a silylation, an addition to an oxo or a transfer of O.", "In 47 random cases with a rate, most of them small, a separate search from other random starts gave one over ten times higher in 1 (2%), by 300,000 times, and over ten times lower in 2.", "DFT refines only the potential's lowest saddle for a stage, unless that fails. "], "molecules": {"Mo((CH3)3CN)2(N(CH3)2)2": {"spin": "singlet", "reacting_bonds": ["Mo–N 1.96 Å, order 0.81"], "charges_e": ["Mo +0.76"], "dipole_D": 0.44, "symmetry_number": 2}, "Si2H6": {"spin": "singlet", "reacting_bonds": ["Si–H 1.49 Å, order 0.95"], "charges_e": ["Si +0.20"], "dipole_D": 0.0, "symmetry_number": 6}, "MoH((CH3)3CN)2(N(CH3)2)": {"spin": "singlet", "reacting_bonds": ["Mo–H 1.72 Å, order 0.90"], "charges_e": ["Mo +0.65"], "dipole_D": 2.24, "symmetry_number": 1}, "CH3N(CH3)SiH2SiH3": {"spin": "singlet", "reacting_bonds": ["Si–N 1.72 Å, order 1.12"], "charges_e": ["Si +0.26"], "dipole_D": 1.26, "symmetry_number": 1}}, "reaction_enthalpy_at_298_K_kJ_mol": {"ωB97M-V": 7.0, "PW6B95-D3(BJ)": 16.4, "PBE0-D3(BJ)": 19.0, "r²SCAN-D4": 23.9, "range": "16.9 kJ/mol, 102% of their mean size", "signs": "agree"}, "of_which_zero_point_kJ_mol": 3.6, "reaction_entropy_at_298_K_J_mol_K": 22.4, "ωB97M-V_reaction_free_energy_at_1_bar_kJ_mol": {"100 °C": -1.7, "200 °C": -4.4, "300 °C": -7.2, "400 °C": -10.1}, "paths": [{"whole_spin": "singlet", "tries": 224, "path": "The lowest found. A lower one may exist.", "stages": [{"saddle_between": "the reactants' complex and the products' complex, by descents on the potential, whose saddle is like this one", "imaginary_mode_cm-1": "57i", "enthalpy_over_the_free_reactants_at_298_K_kJ_mol": {"ωB97M-V": 39.2, "PW6B95-D3(BJ)": 30.4, "PBE0-D3(BJ)": 30.8, "r²SCAN-D4": 39.9, "range": "9.5 kJ/mol, 27% of their mean size", "signs": "agree"}, "of_which_zero_point_kJ_mol": 12.4, "entropy_at_298_K_J_mol_K": -215.1, "parting": ["Mo–N 2.16 Å, order 0.54", "Si–H 1.65 Å, order 0.53"], "forming": ["Mo–H 1.97 Å, order 0.43", "Si–N 1.94 Å, order 0.63"], "other_bonds_between_the_two": ["Mo–Si 2.85 Å, order 0.22"], "charge_on_the_first_reactants_atoms_e": 0.24, "structure_Å": "Mo 0.00 0.00 0.00; C -0.62 3.72 -0.52; H -0.74 4.71 -0.99; H 0.37 3.68 -0.04; H -1.39 3.62 0.27; C -0.76 2.61 -1.56; C -2.15 2.64 -2.21; H -2.26 1.81 -2.92; H -2.94 2.53 -1.44; H -2.30 3.59 -2.74; C 0.34 2.72 -2.63; H 0.25 1.91 -3.36; H 0.26 3.69 -3.16; H 1.33 2.65 -2.16; N -0.61 1.32 -0.92; C 2.99 2.01 1.09; H 3.53 1.31 0.43; H 2.42 2.70 0.45; H 3.73 2.59 1.66; C 2.05 1.24 2.03; C 2.85 0.28 2.92; H 3.55 0.84 3.56; H 2.17 -0.30 3.56; H 3.43 -0.42 2.31; C 1.25 2.22 2.89; H 0.60 1.68 3.59; H 1.93 2.86 3.48; H 0.62 2.87 2.26; N 1.14 0.47 1.21; C 0.64 -1.41 -2.53; H -0.29 -0.88 -2.76; H 1.38 -1.16 -3.31; H 0.44 -2.49 -2.58; N 1.14 -1.02 -1.22; C 2.43 -1.61 -0.92; H 2.37 -2.72 -0.88; H 3.17 -1.34 -1.69; H 2.79 -1.26 0.06; C -2.22 0.89 2.01; H -2.43 1.69 1.30; H -3.16 0.64 2.54; H -1.48 1.24 2.73; N -1.72 -0.28 1.28; C -1.42 -1.38 2.20; H -1.08 -2.26 1.63; H -2.32 -1.67 2.78; H -0.62 -1.10 2.90; Si -3.87 -2.74 0.41; H -3.02 -3.96 0.39; H -5.03 -2.98 -0.49; H -4.41 -2.62 1.80; Si -2.71 -0.84 -0.29; H -3.63 0.35 -0.11; H -2.87 -0.93 -1.79; H -1.21 -1.47 -0.52"}]}], "rates": {"°C": [100, 200, 300, 400], "log10_rate_constant_cm3_per_molecule_and_s": {"ωB97M-V": [-23.1, -21.8, -20.9, -20.2], "PW6B95-D3(BJ)": [-21.9, -20.8, -20.1, -19.5], "PBE0-D3(BJ)": [-22.0, -20.9, -20.1, -19.5], "r²SCAN-D4": [-23.2, -21.9, -20.9, -20.3], "range": [1.3, 1.1, 0.8, 0.8]}, "ωB97M-V_log10_chance_per_collision": [-13.6, -12.3, -11.4, -10.8], "ωB97M-V_limited_at_300_°C_by": "a saddle", "ωB97M-V_tunnelling_factor_at_the_highest_saddle": [1.0, 1.0, 1.0, 1.0]}, "run_times": ["search over shapes, conformers and spins, with the learned potential OrbMol-v2, 2 runs (39 to 47 atoms): 222 to 395 s each on 16 vCPUs (AMD EPYC).", "ωB97X-D3(BJ) relaxations and vibrations, and single points in four functionals, in PySCF (47 atoms): 9,578 s on 32 vCPUs (Intel Xeon).", "search over shapes, conformers and spins, with the learned potential OrbMol-v2, 2 runs (8 to 16 atoms): 16 to 35 s each on 4 vCPUs (AMD EPYC, Intel Xeon).", "ωB97X-D3(BJ) relaxations and vibrations, and single points in four functionals, in PySCF (8 atoms): 60 s on 4 vCPUs (AMD EPYC).", "ωB97X-D3(BJ) relaxations and vibrations, and single points in four functionals, in PySCF (39 atoms): 6,853 s on 16 vCPUs (Intel Xeon).", "ωB97X-D3(BJ) relaxations and vibrations, and single points in four functionals, in PySCF (16 atoms): 372 s on 8 vCPUs (AMD EPYC).", "search for a reaction's path, with the learned potential OrbMol-v2 (55 atoms): 6,079 s on 16 vCPUs (AMD EPYC).", "ωB97X-D3(BJ) saddle search and vibrations, and single points in four functionals, in PySCF (55 atoms): 25,712 s on 32 vCPUs (AMD EPYC).", "search for a reaction's path, with the learned potential OrbMol-v2 (55 atoms): 6,592 s on 32 vCPUs (AMD EPYC)."]}